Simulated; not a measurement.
{"material": "Fm-3m ThSe(100) on Pnma ScAlO₃(100)", "family": "metals on semiconductors and insulators", "design": {"substrate": "ScAlO3", "film": "ThSe", "fit": 1}, "method": "One abrupt interface between two stoichiometric slabs in vacuum, at 0 K, with the film strained to the substrate. Each crystal was relaxed beforehand in r²SCAN+rVV10 in VASP. The learned potential PET-MAD ranked its faces and endings, and with D3 chose the arrangement, and but for a ferromagnet set the film's thinning and inner displacements and each slab's far face, which DFT holds as they are. r²SCAN+rVV10 in our DFT code (PAW, 480 eV, dipole correction) relaxed up to 6 Å on each side of the interface, and the same atoms of each slab alone, for up to three pairs of endings. The values are those of the pair with the highest work of separation less what its two cuts cost in the potential. Band edges are those of the unstrained bulk crystals in HSE06, plus any spin–orbit shift from r²SCAN in VASP, lined up by the atoms' potentials in each slab's middle, and followed to the interface along any field there.", "check_against_measurements": {"summary": "The barriers were compared with published measurements on 249 pairs, whatever face was measured and with a pair's two barriers related by its measured gap, and were 0.45 eV off for electrons and 0.53 for holes (root mean square), with the largest misses on wide gaps. Their differences between two substrates under one metal beat predicting none, though for electrons only narrowly without the gaps of over 5 eV, but those between two metals on one substrate didn't: they were 0.44 eV off against 0.38, though 70% of those measured at 0.2 eV or more had the right sign. The works were compared with those of 62 pairs, mostly from liquid drops on ceramics or glass and then raised by 28% (the median by which the solid metals' calculated surface energies exceed their liquids' measured surface tensions), and were 0.76 J/m² too high on average, most of all on nitrides, SiC and diamond, and their differences were worse than predicting none (1.04 against 0.54 J/m²). The dipole is unchecked. Where two metals' barriers were calculated to differ by 0.65 eV or more, the measured difference was typically a third of that, so a ranking of metals is the calculation's, and may not hold in real contacts. The 25 electron barriers that were calculated at 0.6 eV or less, with 1.5 eV or more for holes, were 0.5 eV too low on average. About a fifth of the library was added after this comparison: most of its magnets, ordered alloys and semimetals, every crystal of over 24 atoms, and those with Pr, Nd or a noble gas. Eleven electron barriers with those metals, seven of them Cr's, were then 0.77 eV off, or 0.43 without Cr on BN, which was 2.2 eV too low. Three more were stopped unfinished.", "properties": {"electron barrier": {"bar": "missed, with an error in a change of substrate of 0.63 eV, against a bar of 0.40 and 1.31 for predicting no change", "least_change_taken_as_resolved": "0.65 eV"}, "hole barrier": {"bar": "missed, with an error in a change of substrate of 0.80 eV, against a bar of 0.40 and 1.71 for predicting no change", "least_change_taken_as_resolved": "0.8 eV"}}, "failed": {"a barrier's change between two metals on one substrate": "an error of 0.44 eV, against a bar of 0.40 and 0.38 for predicting no change", "work of separation": "an error in a change of 1.04 J/m², against a bar of 0.45 and 0.54 for predicting no change"}}, "known_limit": "Against measurements of liquid metals on crystals with a gap, this method's works of separation did worse than predicting no change. They are those of ideal, clean faces, and can be many times the measured ones, above all on diamond, SiC and nitrides.", "warnings": ["Nothing tests whether the two crystals would react, or whether this interface could be grown. Other faces, endings or oxygen contents can give very different values."], "substrate": {"formula": "ScAlO3", "space_group": "Pnma", "lattice_lengths_A": [5.224, 7.183, 4.926], "face": "(100)", "cells_in_the_ending": 1, "outer_planes_before_relaxing": "O₂, ScO at 0.7 Å, Al₂O at 1.1 Å, Sc at 1.4 Å", "hse06_gap_eV": 6.54, "spin_orbit_coupling_included": false, "bare_ionisation_energy_eV": 7.93, "bare_electron_affinity_eV": 1.39}, "film": {"formula": "ThSe", "space_group": "Fm-3m", "lattice_lengths_A": [5.926, 5.926, 5.926], "face": "(100)", "cells_in_the_ending": 1, "outer_planes_before_relaxing": "ThSe, ThSe at 3.0 Å", "bare_work_function_eV": 2.63}, "fit": "6 cells of ThSe(100) on 3 of ScAlO₃(100), with [011] along [01-1], in 106.1 Å² and 258 atoms; the film is strained by +4.2% and −3.3% in the plane and +0.1% along its normal", "values": {"electron_barrier_eV": 1.75, "hole_barrier_eV": 4.79, "work_of_separation_J_per_m2": 1.18, "shortest_distance_across_A": 2.25, "interface_dipole_eV": -0.51}, "standard_errors": {}, "definitions": {"electron_barrier_eV": "The substrate's conduction edge less the Fermi level.", "hole_barrier_eV": "The Fermi level less the substrate's valence edge.", "work_of_separation_J_per_m2": "The energy to part the interface into two relaxed slabs, with the film still strained.", "shortest_distance_across_A": "The shortest distance between an atom of the substrate and one of the film.", "interface_dipole_eV": "How far joining raises the film's levels against the substrate's, from where a common vacuum level puts them."}, "search": ["the learned potential PET-MAD, with D3's dispersion, relaxed 32 placings, and has a work of separation of 1.30 J/m² for this one", "ScAlO₃ ends, before relaxing and in one cell of its face, in O₂, ScO at 0.7 Å, Al₂O at 1.1 Å, Sc at 1.4 Å", "ThSe ends, before relaxing and in one cell of its face, in ThSe, ThSe at 3.0 Å"], "other_endings": [], "bonding": "shortest distance across 2.25 Å (Th–O, the film's atom first); contacts within 1.17 times their covalent radii and 0.7 Å of both atoms' shortest: Th–O 7.5 per nm² at 2.25–3.13 Å, Se–Sc 1.9 per nm² at 2.94–3.25 Å, Th–Al 0.9 per nm² at 3.18 Å, Th–Sc 1.9 per nm² at 3.39–3.57 Å", "structure": {"cell_A": [[4.926, 7.183, 0.0], [-9.851, 7.183, 0.0], [0.0, 0.0, 43.2]], "symbols": "O O Sc O Al Al O Sc O O O O Sc O Al Al O Sc O O O O Sc O Al Al O Sc O O O O Sc O Al Al O Sc O O O O Sc O Al Al O Sc O O O O Sc O Al Al O Sc O O O O Sc O Al Al O Sc O O O O Sc O Al Al O Sc O O O O Sc O Al Al O Sc O O O O Sc O Al Al O Sc O O O O Sc O Al Al O Sc O O O O Sc O Al Al O Sc O O O O Sc O Al Al O Sc O O O O Sc O Al Al O Sc O O O O Sc O Al Al O Sc O O O O Sc O Al Al O Sc O O O O Sc O Al Al O Sc O O O O Sc O Al Al O Sc O O O O Sc O Al Al O Sc O O O O Sc O Al Al O Sc O O O O Sc O Al Al O Sc O O Th Se Th Se Th Se Th Se Th Se Th Se Th Se Th Se Th Se Th Se Th Se Th Se Th Se Th Se Th Se Th Se Th Se Th Se Th Se Th Se Th Se Th Se Th Se Th Se", "substrate_atoms": 210, "positions_from_the_learned_potential_A": [[-1.66, 10.62, 7.09], [-1.66, 7.34, 7.1], [-7.24, 5.39, 7.7], [-4.39, 8.98, 7.63], [-5.03, 7.3, 8.05], [-5.03, 10.66, 8.05], [-5.28, 5.39, 8.02], [-2.44, 8.98, 8.1], [-3.45, 11.2, 8.93], [-8.37, 6.75, 8.93], [-0.92, 10.35, 9.61], [-0.92, 7.61, 9.61], [-4.77, 12.57, 10.18], [-3.07, 8.98, 10.28], [-2.48, 7.21, 10.53], [-2.48, 10.75, 10.54], [-6.81, 5.39, 10.71], [-0.1, 8.98, 10.94], [-3.97, 11.22, 11.58], [-8.89, 6.74, 11.58], [-1.52, 10.34, 12.14], [-1.52, 7.62, 12.14], [-2.57, 12.57, 12.8], [-4.34, 8.98, 12.94], [-4.93, 7.18, 13.16], [-4.93, 10.77, 13.16], [-5.51, 5.39, 13.39], [-2.36, 8.98, 13.53], [-3.4, 11.21, 14.18], [-8.33, 6.75, 14.18], [-0.94, 10.34, 14.76], [-0.94, 7.62, 14.76], [-4.82, 12.57, 15.41], [-3.05, 8.98, 15.55], [-2.46, 7.18, 15.77], [-2.46, 10.77, 15.77], [-6.8, 5.39, 16.0], [-0.1, 8.98, 16.14], [-3.98, 11.21, 16.79], [-8.91, 6.75, 16.79], [-1.52, 10.34, 17.37], [-1.52, 7.62, 17.37], [-2.57, 12.57, 18.02], [-4.34, 8.98, 18.16], [-4.93, 7.18, 18.38], [-4.93, 10.77, 18.38], [-5.51, 5.39, 18.61], [-2.36, 8.98, 18.75], [-3.4, 11.21, 19.4], [-8.33, 6.75, 19.4], [-0.93, 10.34, 20.02], [-0.92, 7.63, 20.02], [-4.84, 12.57, 20.57], [-3.02, 8.99, 20.83], [-2.45, 7.19, 20.97], [-2.46, 10.8, 20.98], [-6.79, 5.39, 21.23], [-0.11, 9.0, 21.4], [-4.01, 11.21, 21.94], [-8.92, 6.71, 21.99], [-1.51, 10.4, 22.72], [-1.48, 7.66, 22.68], [-2.47, 12.54, 23.25], [-4.52, 9.0, 23.45], [-4.93, 7.15, 23.53], [-4.9, 10.85, 23.45], [-5.5, 5.45, 23.89], [-2.53, 9.0, 24.0], [-3.42, 11.05, 24.49], [-8.25, 6.69, 24.59], [-6.59, 10.62, 7.09], [-6.59, 7.34, 7.1], [2.61, 5.39, 7.7], [0.54, 1.8, 7.63], [-0.1, 0.12, 8.05], [-0.1, 3.47, 8.05], [-5.28, 12.57, 8.02], [-7.37, 8.98, 8.1], [1.48, 4.02, 8.93], [1.48, 6.75, 8.93], [-5.85, 10.35, 9.61], [-5.85, 7.61, 9.61], [0.15, 5.39, 10.18], [-8.0, 8.98, 10.28], [-7.4, 7.21, 10.53], [-7.4, 10.75, 10.54], [3.04, 5.39, 10.71], [-5.03, 8.98, 10.94], [0.96, 4.04, 11.58], [0.96, 6.74, 11.58], [-6.45, 10.34, 12.14], [-6.45, 7.62, 12.14], [2.36, 5.39, 12.8], [0.59, 1.8, 12.94], [0.0, 0.0, 13.16], [-0.0, 3.59, 13.16], [-5.51, 12.57, 13.39], [-7.28, 8.98, 13.53], [1.52, 4.03, 14.18], [1.52, 6.75, 14.18], [-5.87, 10.34, 14.76], [-5.87, 7.62, 14.76], [0.1, 5.39, 15.41], [-7.97, 8.98, 15.55], [-7.39, 7.18, 15.77], [2.46, 3.59, 15.77], [3.05, 5.39, 16.0], [-5.03, 8.98, 16.14], [0.94, 4.03, 16.79], [0.94, 6.75, 16.79], [-6.45, 10.34, 17.37], [-6.45, 7.62, 17.37], [2.36, 5.39, 18.02], [0.59, 1.8, 18.16], [0.0, 0.0, 18.38], [-0.0, 3.59, 18.38], [-5.51, 12.57, 18.61], [-7.28, 8.98, 18.75], [1.52, 4.03, 19.4], [1.52, 6.75, 19.4], [-5.87, 10.34, 20.03], [-5.88, 7.62, 20.0], [0.11, 5.41, 20.58], [-7.98, 8.98, 20.84], [-7.4, 7.17, 21.0], [2.45, 3.61, 20.99], [3.05, 5.38, 21.29], [-5.02, 8.95, 21.32], [0.92, 4.01, 21.97], [0.95, 6.76, 22.02], [-6.52, 10.43, 22.74], [-6.48, 7.63, 22.64], [2.36, 5.33, 23.34], [0.38, 1.7, 23.53], [-4.85, 14.21, 23.55], [-0.03, 3.72, 23.46], [-5.53, 12.53, 24.05], [-7.5, 9.02, 23.95], [1.32, 3.79, 24.61], [1.64, 6.9, 24.62], [-1.66, 3.43, 7.09], [3.26, 7.34, 7.1], [-2.31, 5.39, 7.7], [0.54, 8.98, 7.63], [-0.1, 7.3, 8.05], [-0.1, 10.66, 8.05], [-0.35, 5.39, 8.02], [-2.44, 1.8, 8.1], [-3.45, 4.02, 8.93], [-3.45, 6.75, 8.93], [-0.92, 3.17, 9.61], [4.0, 7.61, 9.61], [-4.77, 5.39, 10.18], [1.85, 8.98, 10.28], [2.45, 7.21, 10.53], [-2.48, 3.56, 10.54], [-1.88, 5.39, 10.71], [-0.1, 1.8, 10.94], [-3.97, 4.04, 11.58], [-3.97, 6.74, 11.58], [-1.52, 3.16, 12.14], [3.4, 7.62, 12.14], [-2.57, 5.39, 12.8], [0.59, 8.98, 12.94], [-0.0, 7.18, 13.16], [0.0, 10.77, 13.16], [-0.59, 5.39, 13.39], [-2.36, 1.8, 13.53], [-3.4, 4.03, 14.18], [-3.4, 6.75, 14.18], [-0.94, 3.16, 14.76], [3.98, 7.62, 14.76], [-4.82, 5.39, 15.41], [1.88, 8.98, 15.55], [2.46, 7.18, 15.77], [-2.46, 3.59, 15.77], [-1.88, 5.39, 16.0], [-0.1, 1.8, 16.14], [-3.98, 4.03, 16.79], [-3.98, 6.75, 16.79], [-1.52, 3.16, 17.37], [3.4, 7.62, 17.37], [-2.57, 5.39, 18.02], [0.59, 8.98, 18.16], [-0.0, 7.18, 18.38], [0.0, 10.77, 18.38], [-0.59, 5.39, 18.61], [-2.36, 1.8, 18.75], [-3.4, 4.03, 19.4], [-3.4, 6.75, 19.4], [-0.94, 3.14, 20.02], [3.99, 7.59, 20.03], [-4.81, 5.39, 20.57], [1.89, 8.97, 20.84], [2.46, 7.16, 21.02], [-2.47, 3.6, 20.98], [-1.87, 5.4, 21.2], [-0.13, 1.76, 21.37], [-3.99, 4.03, 21.95], [-3.99, 6.79, 21.96], [-1.55, 3.15, 22.67], [3.4, 7.54, 22.72], [-2.5, 5.47, 23.18], [0.5, 9.04, 23.6], [0.08, 7.11, 23.59], [-4.83, 3.76, 23.53], [-0.59, 5.42, 23.79], [2.46, 8.96, 24.04], [-3.36, 4.18, 24.52], [-3.33, 6.91, 24.46], [-4.01, 8.42, 35.53], [-6.89, 7.82, 36.11], [-6.75, 8.06, 33.01], [-3.87, 8.67, 32.7], [-3.8, 8.5, 29.77], [-6.67, 8.22, 30.02], [-6.75, 7.84, 27.08], [-3.76, 8.78, 26.86], [-0.73, 6.02, 35.53], [-3.61, 5.43, 36.11], [-3.47, 5.66, 33.01], [-0.59, 6.27, 32.7], [-0.5, 6.4, 29.73], [-3.38, 5.54, 29.66], [-3.6, 5.69, 26.37], [-0.77, 6.14, 26.76], [-7.3, 10.81, 35.53], [-0.32, 3.03, 36.11], [-0.18, 3.27, 33.01], [-7.16, 11.06, 32.7], [2.65, 3.92, 29.7], [-0.25, 3.29, 29.89], [0.34, 3.41, 26.87], [-6.64, 10.98, 26.81], [-6.48, 4.83, 35.53], [-4.43, 11.41, 36.11], [-4.29, 11.65, 33.01], [-6.34, 5.07, 32.7], [-6.34, 5.3, 29.76], [-4.25, 11.59, 29.71], [-4.11, 12.18, 26.36], [-6.24, 4.77, 26.88], [-3.19, 2.43, 35.53], [-1.14, 9.02, 36.11], [-1.0, 9.26, 33.01], [-3.05, 2.68, 32.7], [-3.1, 2.53, 29.74], [-1.06, 9.43, 30.05], [-0.75, 9.06, 27.19], [-2.75, 2.59, 26.79], [-9.76, 7.22, 35.53], [2.14, 6.62, 36.11], [2.28, 6.86, 33.01], [-9.62, 7.47, 32.7], [-9.47, 7.47, 29.71], [2.43, 6.85, 29.99], [2.12, 6.69, 26.99], [-0.0, 0.51, 26.79]], "relaxed_positions_A": [[-1.66, 10.62, 7.09], [-1.66, 7.34, 7.1], [-7.24, 5.39, 7.7], [-4.39, 8.98, 7.63], [-5.03, 7.3, 8.05], [-5.03, 10.66, 8.05], [-5.28, 5.39, 8.02], [-2.44, 8.98, 8.1], [-3.45, 11.2, 8.93], [-8.37, 6.75, 8.93], [-0.92, 10.35, 9.61], [-0.92, 7.61, 9.61], [-4.77, 12.57, 10.18], [-3.07, 8.98, 10.28], [-2.48, 7.21, 10.53], [-2.48, 10.75, 10.54], [-6.81, 5.39, 10.71], [-0.1, 8.98, 10.94], [-3.97, 11.22, 11.58], [-8.89, 6.74, 11.58], [-1.52, 10.34, 12.14], [-1.52, 7.62, 12.14], [-2.57, 12.57, 12.8], [-4.34, 8.98, 12.94], [-4.93, 7.18, 13.16], [-4.93, 10.77, 13.16], [-5.51, 5.39, 13.39], [-2.36, 8.98, 13.53], [-3.4, 11.21, 14.18], [-8.33, 6.75, 14.18], [-0.94, 10.34, 14.76], [-0.94, 7.62, 14.76], [-4.82, 12.57, 15.41], [-3.05, 8.98, 15.55], [-2.46, 7.18, 15.77], [-2.46, 10.77, 15.77], [-6.8, 5.39, 16.0], [-0.1, 8.98, 16.14], [-3.98, 11.21, 16.79], [-8.91, 6.75, 16.79], [-1.52, 10.34, 17.37], [-1.52, 7.62, 17.37], [-2.57, 12.57, 18.02], [-4.34, 8.98, 18.16], [-4.93, 7.18, 18.38], [-4.93, 10.77, 18.38], [-5.51, 5.39, 18.61], [-2.36, 8.98, 18.75], [-3.4, 11.21, 19.4], [-8.33, 6.75, 19.4], [-0.94, 10.32, 19.98], [-0.93, 7.64, 19.99], [-4.85, 12.56, 20.59], [-3.05, 8.99, 20.78], [-2.44, 7.21, 20.98], [-2.45, 10.78, 20.99], [-6.78, 5.38, 21.21], [-0.08, 8.99, 21.4], [-4.0, 11.2, 21.94], [-8.91, 6.67, 21.98], [-1.51, 10.38, 22.66], [-1.48, 7.68, 22.63], [-2.46, 12.53, 23.26], [-4.51, 8.99, 23.45], [-4.93, 7.14, 23.58], [-4.9, 10.83, 23.44], [-5.5, 5.42, 23.85], [-2.49, 8.98, 23.96], [-3.43, 11.05, 24.51], [-8.28, 6.64, 24.59], [-6.59, 10.62, 7.09], [-6.59, 7.34, 7.1], [2.61, 5.39, 7.7], [0.54, 1.8, 7.63], [-0.1, 0.12, 8.05], [-0.1, 3.47, 8.05], [-5.28, 12.57, 8.02], [-7.37, 8.98, 8.1], [1.48, 4.02, 8.93], [1.48, 6.75, 8.93], [-5.85, 10.35, 9.61], [-5.85, 7.61, 9.61], [0.15, 5.39, 10.18], [-8.0, 8.98, 10.28], [-7.4, 7.21, 10.53], [-7.4, 10.75, 10.54], [3.04, 5.39, 10.71], [-5.03, 8.98, 10.94], [0.96, 4.04, 11.58], [0.96, 6.74, 11.58], [-6.45, 10.34, 12.14], [-6.45, 7.62, 12.14], [2.36, 5.39, 12.8], [0.59, 1.8, 12.94], [0.0, 0.0, 13.16], [0.0, 3.59, 13.16], [-5.51, 12.57, 13.39], [-7.28, 8.98, 13.53], [1.52, 4.03, 14.18], [1.52, 6.75, 14.18], [-5.87, 10.34, 14.76], [-5.87, 7.62, 14.76], [0.1, 5.39, 15.41], [-7.97, 8.98, 15.55], [-7.39, 7.18, 15.77], [2.46, 3.59, 15.77], [3.05, 5.39, 16.0], [-5.03, 8.98, 16.14], [0.94, 4.03, 16.79], [0.94, 6.75, 16.79], [-6.45, 10.34, 17.37], [-6.45, 7.62, 17.37], [2.36, 5.39, 18.02], [0.59, 1.8, 18.16], [0.0, 0.0, 18.38], [0.0, 3.59, 18.38], [-5.51, 12.57, 18.61], [-7.28, 8.98, 18.75], [1.52, 4.03, 19.4], [1.52, 6.75, 19.4], [-5.88, 10.33, 19.99], [-5.88, 7.62, 19.97], [0.12, 5.41, 20.63], [-7.99, 8.97, 20.8], [-7.4, 7.16, 21.0], [2.44, 3.59, 21.01], [3.05, 5.37, 21.29], [-5.04, 8.94, 21.36], [0.9, 3.98, 21.99], [0.96, 6.77, 22.03], [-6.48, 10.37, 22.64], [-6.48, 7.6, 22.6], [2.31, 5.32, 23.38], [0.43, 1.66, 23.48], [-4.85, 14.19, 23.53], [-0.07, 3.69, 23.59], [-5.56, 12.5, 24.02], [-7.47, 9.01, 23.91], [1.46, 3.8, 24.55], [1.71, 6.94, 24.66], [-1.66, 3.43, 7.09], [3.26, 7.34, 7.1], [-2.31, 5.39, 7.7], [0.54, 8.98, 7.63], [-0.1, 7.3, 8.05], [-0.1, 10.66, 8.05], [-0.35, 5.39, 8.02], [-2.44, 1.8, 8.1], [-3.45, 4.02, 8.93], [-3.45, 6.75, 8.93], [-0.92, 3.17, 9.61], [4.0, 7.61, 9.61], [-4.77, 5.39, 10.18], [1.85, 8.98, 10.28], [2.45, 7.21, 10.53], [-2.48, 3.56, 10.54], [-1.88, 5.39, 10.71], [-0.1, 1.8, 10.94], [-3.97, 4.04, 11.58], [-3.97, 6.74, 11.58], [-1.52, 3.16, 12.14], [3.4, 7.62, 12.14], [-2.57, 5.39, 12.8], [0.59, 8.98, 12.94], [0.0, 7.18, 13.16], [0.0, 10.77, 13.16], [-0.59, 5.39, 13.39], [-2.36, 1.8, 13.53], [-3.4, 4.03, 14.18], [-3.4, 6.75, 14.18], [-0.94, 3.16, 14.76], [3.98, 7.62, 14.76], [-4.82, 5.39, 15.41], [1.88, 8.98, 15.55], [2.46, 7.18, 15.77], [-2.46, 3.59, 15.77], [-1.88, 5.39, 16.0], [-0.1, 1.8, 16.14], [-3.98, 4.03, 16.79], [-3.98, 6.75, 16.79], [-1.52, 3.16, 17.37], [3.4, 7.62, 17.37], [-2.57, 5.39, 18.02], [0.59, 8.98, 18.16], [0.0, 7.18, 18.38], [0.0, 10.77, 18.38], [-0.59, 5.39, 18.61], [-2.36, 1.8, 18.75], [-3.4, 4.03, 19.4], [-3.4, 6.75, 19.4], [-0.95, 3.14, 19.97], [3.99, 7.6, 20.01], [-4.81, 5.41, 20.61], [1.89, 8.97, 20.78], [2.48, 7.17, 21.05], [-2.46, 3.6, 20.98], [-1.86, 5.41, 21.18], [-0.14, 1.79, 21.41], [-3.99, 4.05, 21.94], [-3.99, 6.81, 21.97], [-1.54, 3.17, 22.58], [3.43, 7.58, 22.68], [-2.45, 5.48, 23.18], [0.64, 9.06, 23.43], [0.12, 7.21, 23.64], [-4.83, 3.71, 23.54], [-0.54, 5.48, 23.78], [2.6, 9.07, 24.08], [-3.34, 4.18, 24.52], [-3.31, 6.88, 24.49], [-3.99, 8.51, 35.57], [-6.86, 7.91, 36.14], [-6.72, 8.15, 33.05], [-3.85, 8.75, 32.73], [-3.76, 8.69, 29.81], [-6.65, 8.23, 30.05], [-6.8, 7.9, 27.05], [-3.88, 8.78, 26.89], [-0.7, 6.11, 35.57], [-3.58, 5.52, 36.14], [-3.44, 5.75, 33.05], [-0.56, 6.36, 32.73], [-0.51, 6.43, 29.78], [-3.39, 5.7, 29.79], [-3.54, 5.63, 26.36], [-0.72, 6.2, 26.79], [-7.27, 10.9, 35.57], [-0.3, 3.12, 36.14], [-0.16, 3.36, 33.05], [-7.13, 11.15, 32.73], [2.68, 3.98, 29.8], [-0.2, 3.37, 29.92], [0.17, 3.41, 26.75], [-6.8, 11.05, 26.92], [-6.45, 4.92, 35.57], [-4.4, 11.5, 36.14], [-4.26, 11.74, 33.05], [-6.31, 5.16, 32.73], [-6.31, 5.24, 29.82], [-4.25, 11.71, 29.83], [-4.16, 12.13, 26.34], [-6.28, 4.9, 26.9], [-3.17, 2.52, 35.57], [-1.12, 9.11, 36.14], [-0.98, 9.35, 33.05], [-3.03, 2.77, 32.73], [-3.05, 2.66, 29.82], [-0.97, 9.44, 30.11], [-0.92, 9.11, 27.17], [-2.89, 2.6, 26.88], [-9.73, 7.31, 35.57], [2.17, 6.71, 36.14], [2.31, 6.95, 33.05], [-9.59, 7.56, 32.73], [-9.51, 7.56, 29.77], [2.4, 6.94, 30.03], [2.12, 6.79, 26.99], [0.02, 0.51, 26.8]], "largest_force_eV_per_A": 0.055}, "run_times": ["structure search with the learned potential PET-MAD and D3 (258 atoms): 453 s on 16 vCPUs (Intel Xeon).", "r²SCAN+rVV10 potentials and edges of a bulk crystal in our DFT code (20 atoms): 5 s on 16 vCPUs (AMD EPYC).", "HSE06 band edges of a bulk crystal in our DFT code (20 atoms): 11 s on 16 vCPUs (AMD EPYC).", "r²SCAN+rVV10 relaxation of a slab in our DFT code, 3 runs (48 to 258 atoms): 70 to 1,836 s each on 16 vCPUs (AMD EPYC).", "r²SCAN+rVV10 single point of a slab in our DFT code (258 atoms): 501 s on 60 vCPUs (AMD EPYC).", "r²SCAN+rVV10 single point of a slab in our DFT code, 2 runs (48 to 210 atoms): 91 to 314 s each on 16 vCPUs (AMD EPYC)."]}